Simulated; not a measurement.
{"series": "Adsorption of the compounds MCl5 on Si(111), with one Cl on each top Si atom", "what_changes": "the central atom M", "about": "These values are gathered from the members' own records, and the series may have further members that aren't given here. A pair of members is compared in the methods that have both. The methods disagree on it if two put it in opposite orders, each by more than any stated margin, and it's otherwise too close to tell if one is within that margin. Signs are counted likewise. A percentage is null where the mean size is within the margin. Agreement between methods doesn't show that they're right.", "quantities": [{"quantity": "adsorption energy, in eV", "methods_and_checks": ["Plane-wave PAW DFT, with one adsorbate in a periodic slab's cell. A learned potential proposed the poses, r²SCAN+rVV10 relaxed the best, and the other functionals took its lowest structure, which they relaxed again on metals and left as it was elsewhere, so another form may be lower in them. Each value is for the lowest structure found in which the adsorbate stays whole, counted from the clean slab and the free adsorbate, and is negative for binding. A member that reacted in every start, or in effect in its lowest structure, is missing. Reactions weren't searched for and no barrier was calculated, so a member with no remark on a lower product may be only metastable too. Members can also differ in their cell, as each one's coverage shows, and unlike surfaces in their slab's thickness and in how fully they're ended."], "members": [{"member": "MoCl5", "note": "0.9 per nm²; no bond to the surface; its class is unchecked against measurements; its own record has a doubt", "r²SCAN+rVV10": -0.37, "rev-vdW-DF2": -0.33, "RPBE-D3": -0.34, "HSE06-D3": -0.48}, {"member": "TaCl5", "note": "0.9 per nm²; no bond to the surface; its class is unchecked against measurements", "r²SCAN+rVV10": -0.36, "rev-vdW-DF2": -0.32, "RPBE-D3": -0.33, "HSE06-D3": -0.47, "ωB97M-V": -0.41}, {"member": "WCl5", "note": "0.9 per nm²; no bond to the surface; its class is unchecked against measurements", "r²SCAN+rVV10": -0.37, "rev-vdW-DF2": -0.33, "RPBE-D3": -0.35, "HSE06-D3": -0.49, "ωB97M-V": -0.42}], "agreement": {"margin": 0.05, "all methods": {"on_each_member's_sign": {"agree": 3, "disagree": 0}, "on_each_pair's_order": {"agree": 0, "disagree": 0, "too_close_to_tell": 3}}, "rev-vdW-DF2 against r²SCAN+rVV10": {"on_each_member's_sign": {"agree": 3, "disagree": 0}, "on_each_pair's_order": {"agree": 0, "disagree": 0, "too_close_to_tell": 3}, "mean_difference": 0.04, "mean_absolute_difference_as_percent_of_the_mean_size": 10.9, "mean_absolute_difference_in_changes_between_members_as_percent_of_their_mean_size": null}, "RPBE-D3 against r²SCAN+rVV10": {"on_each_member's_sign": {"agree": 3, "disagree": 0}, "on_each_pair's_order": {"agree": 0, "disagree": 0, "too_close_to_tell": 3}, "mean_difference": 0.0267, "mean_absolute_difference_as_percent_of_the_mean_size": 7.3, "mean_absolute_difference_in_changes_between_members_as_percent_of_their_mean_size": null}, "HSE06-D3 against r²SCAN+rVV10": {"on_each_member's_sign": {"agree": 3, "disagree": 0}, "on_each_pair's_order": {"agree": 0, "disagree": 0, "too_close_to_tell": 3}, "mean_difference": -0.113, "mean_absolute_difference_as_percent_of_the_mean_size": 30.9, "mean_absolute_difference_in_changes_between_members_as_percent_of_their_mean_size": null}, "ωB97M-V against r²SCAN+rVV10": {"on_each_member's_sign": {"agree": 2, "disagree": 0}, "on_each_pair's_order": {"agree": 0, "disagree": 0, "too_close_to_tell": 1}, "mean_difference": -0.05, "mean_absolute_difference_as_percent_of_the_mean_size": 13.7, "mean_absolute_difference_in_changes_between_members_as_percent_of_their_mean_size": null}}}]}